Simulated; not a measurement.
{"property": "wetting of a surface by a metal: the energies of its first pseudomorphic layers", "metal": "Al", "substrate": "monolayer WS₂", "series": ["Whole layers on monolayer WS₂, by the metal", "Whole layers of Al, by the substrate"], "slab": "It's one free-standing layer. Its cell has 3 atoms.", "method": "Plane-wave PAW DFT, with a dipole correction, a 15×15 k-mesh and 0.15 eV of Gaussian smearing, from which the energies are extrapolated to none. r²SCAN+rVV10 (cutoff 450 eV) chose the structures. PBEsol (420 eV) and rev-vdW-DF2 (420 eV) relaxed those again wherever they give a value, with no wider search. Each of these has its own lattice constant. In the DFT code each final energy had a search for lower electronic states with collinear spins, which doesn't try every magnetic order. There is no spin–orbit, zero-point or thermal term, and no vibrations were calculated. The free atom is in each method's lowest state, which needn't be the real atom's.", "search": "Each layer has one atom in the face's smallest cell. It was relaxed from several symmetric places on each of the lowest stacks so far. Each method then relaxed the best again from a shifted start with no symmetry, while the other places may be saddles. Structures in which the metal tears the sheet weren't searched for, and can lie lower. The face's smallest cell allows nothing with a longer period, such as a slightly denser or looser layer, a dislocation, a ripple, or an alloy or antiferromagnetic order within a layer, any of which could lie lower. The clean face is unreconstructed too, which favours wetting where the real one reconstructs.", "definitions": "A layer's energy is the best stack's with it less the best without it, for each atom, over the unstrained bulk metal. If the first is negative, a whole layer is lower than large islands on this bare surface, so the metal wets it in equilibrium. If it's positive, this pseudomorphic layer alone doesn't wet.", "known_errors": "This method missed our own mark against measurements. In r²SCAN+rVV10 the first layer's sign gave the observed growth in 29 of 35 pairs, and wrongly said 'wets' in 1 and 'does not wet' in 5, while guessing that metals alone are wetted gets 29. Most of the latter misses are cobalt's. Real growth needn't be in equilibrium, and no nitride or carbide was among those pairs. On twelve of their own faces, metals' layers, which should be zero, were within 0.04 eV of it (about 1% of their cohesive energies). The smallest cell can hold a layer that isn't stable. ", "layers'_energies_over_the_bulk_metal_eV": {"layer 1": {"r²SCAN+rVV10": 1.17, "PBEsol": 1.08, "rev-vdW-DF2": 0.94}, "layer 2": {"r²SCAN+rVV10": 0.29, "PBEsol": 0.21, "rev-vdW-DF2": 0.21}, "layer 3": {"r²SCAN+rVV10": 0.11, "PBEsol": 0.06, "rev-vdW-DF2": 0.05}}, "agreement_on_the_sign": {"layer 1": "all 3 methods agree", "layer 2": "all 3 methods agree", "layer 3": "all 3 methods agree"}, "first_layer's_change_of_the_surface_energy_J_per_m2": {"r²SCAN+rVV10": 2.16, "PBEsol": 2.02, "rev-vdW-DF2": 1.72}, "first_layer's_binding_against_free_atoms_eV": {"r²SCAN+rVV10": 2.56, "PBEsol": 2.73, "rev-vdW-DF2": 2.41}, "free_atom's_unpaired_electrons": {"r²SCAN+rVV10": 1.0, "PBEsol": 1.0, "rev-vdW-DF2": 1.0}, "bulk_metal_cohesive_energy_eV": {"r²SCAN+rVV10": 3.74, "PBEsol": 3.81, "rev-vdW-DF2": 3.35}, "in_r²SCAN+rVV10": {"surface_cell_ang": [[3.17, 0.0], [1.585, 2.745]], "bulk_metal": "fcc, with a = 3.990 Å", "principal_strains_of_the_layers_percent": {"against its own fcc (111)": [12.4, 12.4]}, "clean_slab": {"highest_filled_and_lowest_empty_level_on_the_mesh_from_the_vacuum_eV": [-5.95, -3.98]}, "with 1 layer": {"neighbours_beneath_from_the_first_layer_up": ["1 S at 2.56 Å, and straight above S at a depth of 2.56 Å"], "bader_charges_from_the_first_layer_up_e": [0.3], "Hirshfeld_moments_from_the_first_layer_up_muB": [0.0], "work_function_eV": 3.67, "atoms_ang": ["S 1.585 0.457 1.736", "W 0.000 -0.458 3.305", "S 1.585 0.457 4.893", "Al 1.585 0.458 7.458"]}, "with 2 layers": {"neighbours_beneath_from_the_first_layer_up": ["1 S at 2.55 Å, and straight above S at a depth of 2.55 Å", "3 Al at 2.84 Å"], "bader_charges_from_the_first_layer_up_e": [0.23, 0.08], "Hirshfeld_moments_from_the_first_layer_up_muB": [0.0, 0.0], "work_function_eV": 4.44, "atoms_ang": ["S 1.585 0.458 1.733", "W 0.000 -0.457 3.297", "S 1.585 0.458 4.887", "Al 1.585 0.457 7.440", "Al 3.170 1.372 9.613"]}, "with 3 layers": {"neighbours_beneath_from_the_first_layer_up": ["1 S at 2.71 Å, and straight above S at a depth of 2.71 Å", "3 Al at 2.83 Å", "3 Al at 2.85 Å, and straight above W at a depth of 8.63 Å"], "bader_charges_from_the_first_layer_up_e": [0.15, 0.08, -0.01], "Hirshfeld_moments_from_the_first_layer_up_muB": [0.0, 0.0, 0.0], "work_function_eV": 4.58, "atoms_ang": ["S 1.712 0.531 1.687", "W 0.127 -0.384 3.251", "S 1.712 0.531 4.832", "Al 1.722 0.536 7.539", "Al 3.307 1.452 9.696", "Al 4.891 2.366 11.877"]}}, "run_times": ["r²SCAN+rVV10 scan of a sheet's lattice constant in the DFT code (3 atoms): 13 s on 8 vCPUs (AMD EPYC).", "r²SCAN+rVV10 relaxation of a clean slab (3 atoms): 20 s on 16 vCPUs (AMD EPYC).", "r²SCAN+rVV10 relaxation of whole layers, with the search for lower states, in the DFT code, 10 runs (4 to 6 atoms): 42 to 75 s each on 8 vCPUs (AMD EPYC).", "r²SCAN+rVV10 relaxation of whole layers from a shifted start, with no symmetry, in the DFT code, 3 runs (4 to 6 atoms): 14 to 16 s each on 8 vCPUs (AMD EPYC).", "PBEsol scan of a sheet's lattice constant in the DFT code (3 atoms): 12 s on 8 vCPUs (AMD EPYC).", "PBEsol relaxation of a clean slab (3 atoms): 4 s on 16 vCPUs (AMD EPYC).", "PBEsol relaxation of whole layers, with the search for lower states, in the DFT code, 3 runs (4 to 6 atoms): 21 to 32 s each on 8 vCPUs (AMD EPYC).", "PBEsol relaxation of whole layers from a shifted start, with no symmetry, in the DFT code, 3 runs (4 to 6 atoms): 10 to 17 s each on 8 vCPUs (AMD EPYC).", "rev-vdW-DF2 scan of a sheet's lattice constant in the DFT code (3 atoms): 23 s on 8 vCPUs (AMD EPYC).", "rev-vdW-DF2 relaxation of a clean slab (3 atoms): 4 s on 16 vCPUs (AMD EPYC).", "rev-vdW-DF2 relaxation of whole layers, with the search for lower states, in the DFT code, 3 runs (4 to 6 atoms): 29 to 39 s each on 8 vCPUs (AMD EPYC).", "rev-vdW-DF2 relaxation of whole layers from a shifted start, with no symmetry, in the DFT code, 3 runs (4 to 6 atoms): 13 to 15 s each on 8 vCPUs (AMD EPYC).", "r²SCAN+rVV10 single point of a clean slab, with the search for lower states, in the DFT code (3 atoms): 15 s on 16 vCPUs (AMD EPYC).", "r²SCAN+rVV10 states of a free atom in the DFT code (1 atoms): 222 s on 8 vCPUs (AMD EPYC).", "r²SCAN+rVV10 relaxation of a bulk metal in the DFT code (1 atoms): 7 s on 8 vCPUs (AMD EPYC).", "PBEsol single point of a clean slab, with the search for lower states, in the DFT code (3 atoms): 9 s on 16 vCPUs (AMD EPYC).", "PBEsol states of a free atom in the DFT code (1 atoms): 65 s on 8 vCPUs (AMD EPYC).", "PBEsol relaxation of a bulk metal in the DFT code (1 atoms): 5 s on 8 vCPUs (AMD EPYC).", "rev-vdW-DF2 single point of a clean slab, with the search for lower states, in the DFT code (3 atoms): 11 s on 16 vCPUs (AMD EPYC).", "rev-vdW-DF2 states of a free atom in the DFT code (1 atoms): 147 s on 8 vCPUs (AMD EPYC).", "rev-vdW-DF2 relaxation of a bulk metal in the DFT code (1 atoms): 6 s on 8 vCPUs (AMD EPYC)."]}